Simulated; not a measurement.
{"formula": "Y8Si5As", "space_group": "I-4", "property": "plasma frequency and Fermi velocity", "method": {"name": "r²SCAN", "program": "The DFT code and BoltzTraP2 26.3.1", "known_error": "In our tests on 28 metals, its plasma frequencies missed the measured ones by 13% in the median and were mostly too high, most of all in the magnets Fe and FeSn, at 1.7 and 2.6 times the measured."}, "notes": ["BoltzTraP2 interpolated the bands from 657 irreducible k-points. The sums over the Fermi surface are at 300 K, without spin–orbit coupling. The plasma frequency is Drude's, unscreened. All electrons are taken to have one mean free path λ, which isn't calculated. Correlations that make electrons heavier are left out."], "values": {"plasma_frequency_eV": 1.6, "rms_fermi_velocity_1e5_m_per_s": 1.7, "resistivity_times_mean_free_path_1e-16_ohm_m2": 35.4, "lowest_plasma_frequency_eV": 1.55, "highest_plasma_frequency_eV": 1.7, "resistivity_times_mean_free_path_along_best_axis_1e-16_ohm_m2": 32.2, "resistivity_times_mean_free_path_along_worst_axis_1e-16_ohm_m2": 37.2}, "structure": {"cell": {"a": 8.775, "c": 8.782}, "sites": [["Y", "8g", 0.0664, 0.1828, 0.3089], ["Y", "8g", 0.0669, 0.3151, 0.9387], ["Si", "2a", 0, 0, 0], ["Si", "8g", 0.1256, 0.2497, 0.624], ["As", "2c", 0, 0.5, 0.25]], "relaxed_in": "r²SCAN", "starting_structure": "a guess, made by putting other elements into a known structure and scaling its cell"}, "ground_state": {"method": "r²SCAN", "program": "dft", "energy_above_hull_meV_per_atom": 27, "magnetic_order": "none"}, "notes_on_the_results": {"notes": ["The plasma frequency is 1.55 eV in the ab plane and 1.70 along c, with a root mean square of 1.60. On their own k-mesh, these sums have 0.82 states per eV and atom at the Fermi level.", "The resistivity times λ is 37.2 × 10⁻¹⁶ Ω m² in the ab plane and 32.2 along c, with a harmonic mean of 35.4."]}, "run_times": {"this_property": ["r²SCAN single point with band energies, 7 runs (14 atoms, 5×5×5 k-mesh): from 14 s (bands at 36 k-points) to 59 s (bands at 320 k-points) on 16 vCPUs, summing to 3.8 min.", "BoltzTraP2, band interpolation and Boltzmann transport, 4 runs (14 atoms, 9 bands): from 3 s (242 irreducible k-points) to 6 s (657 irreducible k-points) on 4 vCPUs (AMD EPYC), summing to 17 s.", "Together these used 62 vCPU-minutes."]}}